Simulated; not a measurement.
{"formula": "Ca3P2S8", "space_group": "P-3m1", "property": "effective masses", "method": {"name": "r²SCAN without spin–orbit coupling or phonons, as the bare bands' conductivity masses, averaged over each edge's carriers at 300 K", "program": "The DFT code and BoltzTraP2 26.3.1", "known_error": "In our tests against HSE06 with spin–orbit coupling, r²SCAN's mean masses were 8% off for the electrons of 12 semiconductors and 13% off for the holes of nine, which were mostly too light."}, "notes": ["A carrier's mass is the harmonic mean over directions.", "The distance to the next band is the least at one k-point, among the states within 0.1 eV of the edge.", "The remaining notes are on the crystal's structure and ground state.", "The gap in r²SCAN is typically 20 to 30% too narrow, by our tests."], "values": {"electron_mass_mₑ": 0.57, "electron_masses_by_direction_mₑ": {"in the ab plane": 0.4, "along c": 3.8}, "electron_density_of_states_mass_mₑ": 0.87, "effective_density_of_conduction_states_at_300_K_per_cm3": 2e+19, "conduction_bottom_at": "A", "distance_to_the_next_conduction_band_eV": 0.46, "hole_mass_mₑ": 0.75, "hole_masses_by_direction_mₑ": {"in the ab plane": 0.5, "along c": 39}, "hole_density_of_states_mass_mₑ": 1.5, "effective_density_of_valence_states_at_300_K_per_cm3": 4.7e+19, "valence_top_at": "Γ", "distance_to_the_next_valence_band_eV": 0.33}, "structure": {"cell": {"a": 6.496, "c": 7.945}, "sites": [["Ca", "1a", 0, 0, 0], ["Ca", "2d", "1/3", "2/3", 0.3892], ["P", "2d", "1/3", "2/3", 0.7971], ["S", "2d", "1/3", "2/3", 0.0472], ["S", "6i", 0.1672, 0.8328, 0.6949]], "relaxed_in": "r²SCAN", "starting_structure": "a guess, made by putting other elements into another crystal's structure, and relaxing or resizing it with learned potentials"}, "ground_state": {"method": "r²SCAN", "program": "dft", "energy_above_hull_meV_per_atom": 125, "magnetic_order": "none"}, "run_times": {"this_property": ["r²SCAN single point with band energies (13 atoms, 36 k-points, bands at 31 k-points): 11 s on 4 vCPUs (AMD EPYC).", "r²SCAN single point with band energies, 4 runs (13 atoms, 36 k-points): from 11 s (bands at 117 k-points) to 15 s (bands at 320 k-points) on 16 vCPUs (AMD EPYC), summing to 51 s.", "BoltzTraP2, band interpolation and Boltzmann transport (13 atoms, 4 bands, 259 irreducible k-points): 4 s on 4 vCPUs (AMD EPYC).", "Together these used 15 vCPU-minutes."]}}